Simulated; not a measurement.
{"formula": "Fr3AuCl2", "space_group": "Immm", "property": "Bader charges", "method": {"name": "r²SCAN+rVV10, with Bader's analysis of the density", "program": "our DFT code", "known_error": "In our tests on over 100 crystals, our DFT code's and VASP's mean charges of an element differed by 0.01 e in the median, and by about 0.3 e at most, in perchlorates, where our DFT code's match a calculation with all the electrons."}, "notes": ["A Bader charge is not an oxidation state: in a salt it's usually smaller, and in an alloy it also counts how the atoms share the space.", "Our own script averages the atoms' charges, and gives any maximum of the density on a bond between two like atoms of a non-metal or metalloid to those atoms.", "The values leave out spin–orbit coupling.", "The remaining notes are on the crystal's structure and ground state.", "Nearly all the compounds of Fr from which the hull is built are copies of like elements' compounds, so a missing competing phase is likelier than usual.", "In our tests on compounds of Rh, Ir, Pd, Pt or Au with oxygen or a halogen, the gap in r²SCAN+rVV10 was typically 30 to 50% narrower than HSE06's, which may itself be too wide.", "With spin–orbit coupling a gap in r²SCAN+rVV10 is usually too narrow, so it needn't be nearer the real one than the gap without."], "values": {"mean_charges_e": {"Fr": 0.84, "Au": -0.79, "Cl": -0.86}, "mean_basin_volumes_Å3": {"Fr": 44.8, "Au": 48.6, "Cl": 39.7}}, "structure": {"cell": {"a": 5.016, "b": 7.105, "c": 15.156}, "sites": [["Fr", "2a", 0, 0, 0], ["Fr", "4i", 0, 0, 0.3278], ["Au", "2d", 0.5, 0, 0.5], ["Cl", "4j", 0.5, 0, 0.1651]], "relaxed_in": "r²SCAN+rVV10", "starting_structure": "a guess, made by putting other elements into another crystal's structure, with its cell estimated from like compounds, by learned potentials and a fit to DFT's volumes"}, "ground_state": {"method": "r²SCAN+rVV10", "program": "our DFT code", "energy_above_hull_meV_per_atom": 70, "magnetic_order": "none"}, "notes_on_the_results": {"notes": ["The basins leave out 3% of the cell, where the density is under 0.001 electrons per bohr³."]}, "run_times": {"this_property": ["Our DFT code, r²SCAN+rVV10 single point with Bader charges (6 atoms, 144 k-points): 43 s on 4 vCPUs (Intel Xeon)."]}}